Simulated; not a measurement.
{"formula": "Ac(HSO4)3", "space_group": "P6_3", "property": "Bader charges", "method": {"name": "r²SCAN, with Bader's analysis of the density", "program": "our DFT code", "known_error": "In our tests on over 100 crystals, our DFT code's and VASP's mean charges of an element differed by 0.01 e in the median, and by about 0.3 e at most, in perchlorates, where our DFT code's match a calculation with all the electrons."}, "notes": ["Sites are numbered by element in the order of the structure's list, and are given only where an element's atoms differ by 0.05 e or more.", "A Bader charge is not an oxidation state: in a salt it's usually smaller, and in an alloy it also counts how the atoms share the space.", "Our own script averages the atoms' charges, and gives any maximum of the density on a bond between two like atoms of a non-metal or metalloid to those atoms.", "The values leave out spin–orbit coupling.", "The remaining notes are on the crystal's structure and ground state.", "The gap in r²SCAN is typically 20 to 30% too narrow, by our tests."], "values": {"mean_charges_e": {"Ac": 2.53, "H": 0.65, "S": 4.08, "O": -1.39}, "charges_of_unlike_sites_e": {"O1": -1.29, "O2": -1.42, "O3": -1.43, "O4": -1.43}, "mean_basin_volumes_Å3": {"Ac": 20.8, "H": 2.0, "S": 3.6, "O": 16.6}}, "structure": {"cell": {"a": 9.636, "c": 6.027}, "sites": [["Ac", "2b", "1/3", "2/3", 0.0018], ["H", "6c", 0.0787, 0.2468, 0.1352], ["S", "6c", 0.0938, 0.7026, 0.5045], ["O", "6c", 0.0064, 0.803, 0.523], ["O", "6c", 0.0266, 0.4661, 0.0012], ["O", "6c", 0.1815, 0.76, 0.2948], ["O", "6c", 0.2018, 0.7457, 0.6928]], "relaxed_in": "r²SCAN", "starting_structure": "a guess, made by putting other elements into another crystal's structure, and relaxing or resizing it with learned potentials"}, "ground_state": {"method": "r²SCAN", "program": "our DFT code", "energy_above_hull_meV_per_atom": 0, "magnetic_order": "none"}, "notes_on_the_results": {"notes": ["The basins leave out 2% of the cell, where the density is under 0.001 electrons per bohr³."]}, "run_times": {"this_property": ["Our DFT code, r²SCAN single point with Bader charges (38 atoms, 96 k-points): 27 s on 16 vCPUs (Intel Xeon)."]}}